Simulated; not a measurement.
{"series": "Pairs of Hf on a site of Ga with a defect on a site of Ga in β-Ga2O3, at the charge 0", "what_changes": "the partner", "about": "These values are gathered from the members' own records, and the series may have further members that aren't given here. A pair of members is compared in the methods that have both. The methods disagree on it if two put it in opposite orders, each by more than any stated margin, and it's otherwise too close to tell if one is within that margin. Signs are counted likewise. A percentage is null where the mean size is within the margin. Agreement between methods doesn't show that they're right.", "quantities": [{"quantity": "the relaxation volume, in Å³", "methods_and_checks": ["Plane-wave PAW DFT, from supercells' stresses, with each method on its own lattice. Against measurements, and as a share of their mean size, HSE06 missed the volumes of 12 dopants in Si, Ge, GaAs and diamond by 20% on average, the pressure shifts of 16 levels in Si, Ge, GaAs and InP by 19%, and the traceless dipoles of 6 defects in Si and diamond by 26%, with every clear sign right. Most of those levels' shifts are largely the band's own. No other host was checked, and so no oxide or nitride."], "members": [{"member": "Be on a site of Ga", "HSE06": -1.1, "DD-r²SCAN": -0.6, "r²SCAN": -1.1}, {"member": "Ca on a site of Ga", "HSE06": 20.6, "DD-r²SCAN": 20.5, "r²SCAN": 20.2, "HSEsol": 19.9}, {"member": "Fe on a site of Ga", "HSE06": 12.5, "DD-r²SCAN": 12.7, "r²SCAN": 11.9}, {"member": "Li on a site of Ga", "HSE06": 10.7, "DD-r²SCAN": 10.7, "HSEsol": 10.1}, {"member": "Mg on a site of Ga", "HSE06": 10.6, "DD-r²SCAN": 10.7, "r²SCAN": 10.4, "HSEsol": 10.4}, {"member": "Zn on a site of Ga", "HSE06": 11.7, "DD-r²SCAN": 11.6, "r²SCAN": 11.3}, {"member": "a vacancy of Ga", "HSE06": 4.4, "DD-r²SCAN": 4.4, "r²SCAN": 3.7}], "agreement": {"margin": 0.7, "all methods": {"on_each_member's_sign": {"agree": 6, "disagree": 0, "too_close_to_tell": 1}, "on_each_pair's_order": {"agree": 19, "disagree": 0, "too_close_to_tell": 2}}, "DD-r²SCAN against HSE06": {"on_each_member's_sign": {"agree": 6, "disagree": 0, "too_close_to_tell": 1}, "on_each_pair's_order": {"agree": 20, "disagree": 0, "too_close_to_tell": 1}, "mean_difference": 0.0857, "mean_absolute_difference_as_percent_of_the_mean_size": 1.4, "mean_absolute_difference_in_changes_between_members_as_percent_of_their_mean_size": 3.0}, "r²SCAN against HSE06": {"on_each_member's_sign": {"agree": 6, "disagree": 0}, "on_each_pair's_order": {"agree": 14, "disagree": 0, "too_close_to_tell": 1}, "mean_difference": -0.383, "mean_absolute_difference_as_percent_of_the_mean_size": 3.8, "mean_absolute_difference_in_changes_between_members_as_percent_of_their_mean_size": 3.5}, "HSEsol against HSE06": {"on_each_member's_sign": {"agree": 3, "disagree": 0}, "on_each_pair's_order": {"agree": 2, "disagree": 0, "too_close_to_tell": 1}, "mean_difference": -0.5, "mean_absolute_difference_as_percent_of_the_mean_size": 3.6, "mean_absolute_difference_in_changes_between_members_as_percent_of_their_mean_size": 5.0}}}]}